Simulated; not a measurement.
{"property": "local vibrational modes of a defect", "host": "4H-SiC", "formula": "SiC", "defect": "C on a site of Si paired with Si on a site of C", "symbol": "C_Si–Si_C", "charge": "0", "space_group_of_the_host": "P6_3mc", "series": ["Local modes of C on a site of Si paired with another defect, in 4H-SiC", "Local modes of C_Si–Si_C in 4H-SiC, by charge", "Local modes of C_Si–Si_C(0) across hosts"], "method": "Every value is calculated by DFT, and not measured, in the plane-wave PAW program VASP 6.6.1, and is in the meta-GGA r²SCAN unless it's under another method's name. The cell has 96 sites, on the lattice of r²SCAN in our DFT code, with one mean-value k-point, a cutoff of 500 eV and the PAW files C_GW_new and Si. Each run began with a rough one in PBEsol. The form and spin that it starts from were the lowest at this charge in HSE06, in a search of many sites, shapes and spins in our DFT code, on an earlier build, in which this charge is stable for some Fermi levels. That leaves out states whose carrier spreads into the host's bands. Such a search misses a lower form in about 4% of cases. r²SCAN relaxed that start, and moved each light atom (C#1 and Si#2) by ±0.02 Å along three axes. The other force constants began as the perfect supercell's in r²SCAN, with guessed springs for new bonds. Those that a local mode needs were then calculated, by further moves along it, until at least 95% of it lay along calculated moves. That analysis is by our own code. To compare methods, the screened hybrid HSE06 and the GGAs PBEsol and RPBE were each set to relax the defect in that cell, and to move it there along the highest of those modes, up to three (only the highest of a degenerate set), allowing for a small change in their shape. All keep that one lattice. Each method's own would change its values. There is no dispersion term, spin–orbit coupling, temperature or zero-point expansion of the lattice.", "lab_check": "For modes of heavier atoms, r²SCAN passed a check against 45 measured lines in semiconductors, with none in an oxide. It found no mode for one. Its harmonic values of the rest were 2.0% off on average and 9% at worst, and its changes between defects in one host were 8% off, with the right sign in 269 of the 270 that were over 3%. HSE06 was about 2% off, and PBEsol and RPBE 3 to 4% too low. Over both H and heavier atoms, 45 isotope shifts were 4.6% off. Most of the measured lines were read in abstracts, reviews and tables, and no mode in a gap of the host's bands was among them.", "known_error": "In 95 defects in oxides, nitrides and other crystals with wide gaps, a cell of about twice this size changed local modes by 0.5% on average and 2.6% at most, but for one that relaxed otherwise. A 2×2×2 k-mesh changed those of about 120 defects by 0.2% on average and 3% at most. Harder PAW files at 950 eV changed 115 defects' modes by 0.5% on average and 7% at most. Moving every atom changed three defects' by at most 0.2%. A mode near a band's edge can count as local in one cell and not in another, and one can be missed if it's weakly localised, above all in a gap, or if it lies mostly on a displaced neighbour. Under 1,000 cm⁻¹ HSE06's values, which come from its forces, are now and then rough. ", "definitions": "A local mode here lies outside the perfect crystal's phonon bands (over 1% above their top, or in a gap and 2.5% clear of them), and has at least 30% of its kinetic energy on the light atoms and their neighbours. The defect's other atoms may have modes of their own, which are given apart, and only where they were calculated and lie over 2% above the bands. The point group is that of the atoms within about 3 Å of the defect, to 0.05 Å. Modes that it makes degenerate are given as one, at their mean, since the cell's shape and its k-points can split them, and can lower the point group too. Wavenumbers are harmonic unless they're called anharmonic, and are for each element's commonest isotope. Whether a mode shows in infrared absorption or Raman scattering isn't calculated. A light atom's force constants and own wavenumbers are with every other atom held, along its three principal axes, and aren't lines of a spectrum. Its quartiles are those of the wavenumbers among which its kinetic energy along that axis is shared once all atoms move. Inside the host's bands these are rough, since they rest mostly on the perfect crystal's force constants, and are no sharp lines. A small v is a vacancy.", "structure_in_r²SCAN": {"shape": "One C lies on a 4-fold site of Si, with 3 C at 1.65 to 1.67 Å and 1 Si at 1.85 Å. One Si lies on a 4-fold site of C, with 1 C at 1.85 Å and 3 Si at 2.19 to 2.20 Å. Those two atoms are 1.85 Å apart.", "point_group": "Cs", "atoms_Å": {"C#1": "0.000 0.000 0.000", "Si#2": "-0.004 -1.740 -0.615", "C#3": "1.387 0.637 -0.629", "C#4": "-1.395 0.635 -0.632", "C#5": "-0.004 -0.177 1.664", "Si#6": "-1.711 -2.969 -0.005", "Si#7": "1.704 -2.970 -0.006", "Si#8": "-0.005 -1.991 -2.804"}, "largest_force_left_eV/Å": 0.005}, "electrons_in_r²SCAN": {"net_spin_μB": 0, "least_gap_within_one_spin_at_the_k_point_eV": 2.67, "energies_of_other_net_spins_above_it_unrelaxed_eV": {"2 μB": 2.65}}, "top_of_the_host's_phonon_bands_in_r²SCAN": "956 cm⁻¹, from the force constants of a perfect cell of 160 sites. Those lack the long-range field of the longest longitudinal optical waves, which may lie higher, or in a gap. Without that field a gap among the optical bands can also close, and a mode in it then isn't listed.", "local_modes": [{"r²SCAN_wavenumber_cm⁻¹": 981, "degeneracy": 1, "lies": "3% above the host's phonon bands, but so near them that the longest longitudinal optical waves, which the cell lacks, may reach it", "shares_of_its_kinetic_energy": {"C#1": 0.65, "C#3": 0.08, "Si#2": 0.08, "C#4": 0.07, "C#5": 0.07}, "moves_for_a_longest_of_1": {"C#1": "0.02 0.95 0.32", "Si#2": "0.00 -0.22 -0.08", "C#3": "-0.02 -0.34 -0.10", "C#4": "0.01 -0.31 -0.10", "C#5": "0.00 -0.31 -0.10"}, "changes_of_bonds_with_those_moves": {"C#1–C#3": -0.37, "C#1–C#4": -0.32, "C#1–C#5": -0.29, "C#1–Si#2": 1.23, "Si#2–Si#6": -0.11, "Si#2–Si#7": -0.11, "Si#2–Si#8": -0.11}, "direction_of_C#1's_move": "71° from the c axis", "isotopes_in_r²SCAN": [{"change": "¹³C in place of ¹²C at C#1", "no_value": "It then mixes with other modes, or no longer counts as local."}, {"change": "³⁰Si in place of ²⁸Si at Si#2", "wavenumber_cm⁻¹": 979, "shift_cm⁻¹": -2.6}], "by_method_cm⁻¹": {"r²SCAN": 981, "HSE06": 995, "PBEsol": 953, "RPBE": 959}, "methods'_range_as_%_of_their_mean": 4.3}, {"r²SCAN_wavenumber_cm⁻¹": 714, "degeneracy": 1, "lies": "in the gap between the host's phonon bands, from 627 to 740 cm⁻¹", "motion": "It's mostly a motion of other atoms, with under a tenth of its kinetic energy on C#1 and Si#2.", "shares_of_its_kinetic_energy": {"C#3": 0.37, "C#4": 0.22, "C#5": 0.04, "C#1": 0.03}, "moves_for_a_longest_of_1": {"C#1": "-0.07 -0.01 0.26", "Si#2": "0.00 -0.13 -0.05", "C#3": "0.87 0.19 -0.46", "C#4": "-0.74 0.16 -0.13", "C#5": "-0.05 0.03 0.33"}, "changes_of_bonds_with_those_moves": {"C#1–C#3": 1.14, "C#1–C#4": 0.77, "C#1–Si#2": 0.21}, "isotopes_in_r²SCAN": [{"change": "¹³C in place of ¹²C at C#1", "wavenumber_cm⁻¹": 713, "shift_cm⁻¹": -0.6}], "by_method_cm⁻¹": {"r²SCAN": 714, "HSE06": 735, "PBEsol": 723, "RPBE": 721}, "methods'_range_as_%_of_their_mean": 2.9}, {"r²SCAN_wavenumber_cm⁻¹": 707, "degeneracy": 1, "lies": "in the gap between the host's phonon bands, from 627 to 740 cm⁻¹", "shares_of_its_kinetic_energy": {"C#4": 0.38, "C#3": 0.19, "C#1": 0.11, "C#5": 0.07}, "moves_for_a_longest_of_1": {"C#1": "0.53 0.00 0.01", "C#3": "-0.39 -0.09 0.59", "C#4": "-0.65 0.21 -0.73", "C#5": "0.38 -0.04 0.15"}, "changes_of_bonds_with_those_moves": {"C#1–C#3": -1.03, "C#1–C#4": 1.35, "C#1–C#5": 0.15}, "isotopes_in_r²SCAN": [{"change": "¹³C in place of ¹²C at C#1", "wavenumber_cm⁻¹": 704, "shift_cm⁻¹": -3.1}], "by_method_cm⁻¹": {"r²SCAN": 707, "HSE06": 730, "PBEsol": 717, "RPBE": 719}, "methods'_range_as_%_of_their_mean": 3.3}, {"r²SCAN_wavenumber_cm⁻¹": 698, "degeneracy": 1, "lies": "in the gap between the host's phonon bands, from 627 to 740 cm⁻¹", "motion": "It mainly stretches C#5–C#1.", "shares_of_its_kinetic_energy": {"C#5": 0.57, "C#1": 0.1, "C#4": 0.05, "C#3": 0.03}, "moves_for_a_longest_of_1": {"C#1": "-0.05 0.14 -0.40", "C#3": "-0.19 0.08 -0.14", "C#4": "0.28 0.05 -0.07", "C#5": "-0.04 -0.31 0.95"}, "changes_of_bonds_with_those_moves": {"C#1–C#3": -0.25, "C#1–C#4": -0.44, "C#1–C#5": 1.39}, "isotopes_in_r²SCAN": [{"change": "¹³C in place of ¹²C at C#1", "wavenumber_cm⁻¹": 696, "shift_cm⁻¹": -2.8}, {"change": "¹³C in place of ¹²C at C#5", "wavenumber_cm⁻¹": 682, "shift_cm⁻¹": -16.4}]}], "light_atoms_in_r²SCAN": [{"atom": "C#1", "neighbours_Å": {"C#3": 1.651, "C#4": 1.658, "C#5": 1.673, "Si#2": 1.846}, "principal_axes": [{"axis": "0.01 0.95 0.32", "force_constant_eV/Å²": 33.5, "own_wavenumber_cm⁻¹": 872, "quartiles_cm⁻¹": [760, 980, 980]}, {"axis": "0.99 0.03 -0.12", "force_constant_eV/Å²": 18.6, "own_wavenumber_cm⁻¹": 650, "quartiles_cm⁻¹": [530, 600, 780]}, {"axis": "-0.12 0.32 -0.94", "force_constant_eV/Å²": 17.9, "own_wavenumber_cm⁻¹": 636, "quartiles_cm⁻¹": [560, 590, 700]}]}, {"atom": "Si#2", "neighbours_Å": {"C#1": 1.846, "Si#6": 2.19, "Si#7": 2.191, "Si#8": 2.203}, "principal_axes": [{"axis": "-0.03 -0.95 -0.31", "force_constant_eV/Å²": 30.2, "own_wavenumber_cm⁻¹": 542, "quartiles_cm⁻¹": [280, 410, 640]}, {"axis": "0.92 -0.14 0.36", "force_constant_eV/Å²": 24.9, "own_wavenumber_cm⁻¹": 492, "quartiles_cm⁻¹": [260, 480, 630]}, {"axis": "-0.39 -0.28 0.88", "force_constant_eV/Å²": 24.8, "own_wavenumber_cm⁻¹": 491, "quartiles_cm⁻¹": [280, 500, 630]}]}], "bonds_by_method_Å": {"mean from C#1 to C#3, C#4 and C#5": {"r²SCAN": 1.661, "HSE06": 1.648, "PBEsol": 1.639, "RPBE": 1.648}, "Si#2–C#1": {"r²SCAN": 1.846, "HSE06": 1.846, "PBEsol": 1.852, "RPBE": 1.851}}, "host_crystal": {"primitive_cell_Å": ["3.0779 0.0000 0.0000", "-1.5390 2.6655 0.0000", "0.0000 0.0000 10.0772"], "supercell_matrices": {"96 sites": [[4, 2, 0], [-2, 2, 0], [1, 2, 1]]}}, "run_times": ["r²SCAN relaxation, force constants and local modes, in VASP, in the small cell (96 atoms): 3,480 s on 16 vCPUs (AMD EPYC).", "HSE06 relaxation and displacements, in VASP, in the small cell (96 atoms): 1,199 s on 32 vCPUs (Intel Xeon).", "PBEsol relaxation and displacements, in VASP, in the small cell (96 atoms): 241 s on 16 vCPUs (Intel Xeon).", "RPBE relaxation and displacements, in VASP, in the small cell (96 atoms): 230 s on 16 vCPUs (Intel Xeon).", "r²SCAN single point at another spin, in VASP, in the small cell (96 atoms): 152 s on 16 vCPUs (Intel Xeon)."]}